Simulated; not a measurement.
{"formula": "La2AgInSe5", "space_group": "Pnma", "property": "Bader charges", "method": {"name": "r²SCAN+rVV10, with Bader's analysis of the density", "program": "our DFT code", "known_error": "In our tests on over 100 crystals, our DFT code's and VASP's mean charges of an element differed by 0.01 e in the median, and by about 0.3 e at most, in perchlorates, where our DFT code's match a calculation with all the electrons."}, "notes": ["Sites are numbered by element in the order of the structure's list, and are given only where an element's atoms differ by 0.05 e or more.", "A Bader charge is not an oxidation state: in a salt it's usually smaller, and in an alloy it also counts how the atoms share the space.", "Our own script averages the atoms' charges, and gives any maximum of the density on a bond between two like atoms of a non-metal or metalloid to those atoms.", "The remaining notes are on the crystal's structure and ground state.", "r²SCAN+rVV10 puts Cu's and Ag's filled d levels too high, so such a compound's gap is typically 0.6 to 1.1 eV too narrow, and can close."], "structure": {"cell": {"a": 12.002, "b": 4.167, "c": 18.152}, "sites": [["Ag", "4c", 0.0885, 0.25, 0.0057], ["La", "4c", 0.1357, 0.25, 0.4115], ["La", "4c", 0.4765, 0.25, 0.3135], ["In", "4c", 0.1912, 0.25, 0.6428], ["Se", "4c", 0.1852, 0.25, 0.8792], ["Se", "4c", 0.2454, 0.25, 0.23], ["Se", "4c", 0.3848, 0.25, 0.0378], ["Se", "4c", 0.3985, 0.25, 0.5923], ["Se", "4c", 0.4819, 0.25, 0.8099]], "relaxed_in": "r²SCAN+rVV10", "starting_structure": "a guess, made by putting other elements into another crystal's structure, and relaxing or resizing it with learned potentials"}, "values": {"mean_charges_e": {"Ag": 0.25, "La": 1.85, "In": 1.23, "Se": -1.03}, "charges_of_unlike_sites_e": {"Se1": -1.08, "Se2": -0.99, "Se3": -1.13, "Se4": -0.86, "Se5": -1.12}, "mean_basin_volumes_Å3": {"Ag": 20.0, "La": 21.6, "In": 17.0, "Se": 29.4}}, "ground_state": {"method": "r²SCAN+rVV10", "program": "our DFT code", "energy_above_hull_meV_per_atom": 0, "magnetic_order": "none"}, "run_times": {"this_property": ["Our DFT code, r²SCAN+rVV10 single point with Bader charges (36 atoms, 40 k-points): 80 s on 16 vCPUs (Intel Xeon)."]}}